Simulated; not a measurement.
{"material": "V2GaC", "structure_type": "space group P6_3/mmc", "space_group": "P6_3/mmc (194)", "method": "Plane-wave PAW DFT, on a perfect, fully ordered crystal. r²SCAN, PBEsol and RPBE each relaxed it at 0 K within its space group, and searched its primitive cell for a lower electronic or magnetic state. Each keeps its own lattice. The main method is r²SCAN, whose lattice and moments any further method takes, with no such search. Spin–orbit coupling is left out unless it's named. The values are thermal means at 295 K over the interpolated bands' Fermi surface, of both spins. ρλ is the resistivity times the mean free path if every state has the same path, and at equal specularity and reflection a lower one usually means that walls and grain boundaries cost less. Its mean is that of the mean conductivity. The ballistic conductance is per area of the named plane. Sheets are counted in the double-zone scheme where the space group sticks bands together. A separate HSE06 run did search for a lower state, and the doubts give its result. These values have no lab check of their own.", "conventional_cell_by_method": {"r²SCAN": {"a_A": 2.9166, "c_A": 12.7855}, "PBEsol": {"a_A": 2.9003, "c_A": 12.7235}, "RPBE": {"a_A": 2.9538, "c_A": 12.9716}}, "primitive_cell_in_r²SCAN": {"vectors_A": [[2.9166, 0.0, 0.0], [-1.4583, 2.5259, 0.0], [0.0, 0.0, 12.7855]], "fractional_sites": [["V", 0.3333, 0.6667, 0.5859], ["V", 0.6667, 0.3333, 0.0859], ["V", 0.6667, 0.3333, 0.4141], ["V", 0.3333, 0.6667, 0.9141], ["Ga", 0.3333, 0.6667, 0.25], ["Ga", 0.6667, 0.3333, 0.75], ["C", 0.0, 0.0, 0.0], ["C", 0.0, 0.0, 0.5]]}, "doubts": ["Some of these results are doubtful; see the notes after them."], "by_method": {"r²SCAN": {"rho_lambda_1e-16_ohm_m2": {"along a": 9.89, "along c": 19.2, "mean": 11.8}, "ballistic_conductance_1e15_S_m2": {"(0001)": 0.441, "(10-10)": 0.701, "(11-20)": 0.698, "(10-11)": 0.699, "mean over all planes": 0.636}, "area_of_both_spins_per_A2": 25.9, "mean_speed_1e5_m_s": 3.83, "states_per_eV_and_atom": 0.59}, "PBEsol": {"rho_lambda_1e-16_ohm_m2": {"along a": 10.0, "along c": 17.7, "mean": 11.7}, "ballistic_conductance_1e15_S_m2": {"(0001)": 0.461, "(10-10)": 0.695, "(11-20)": 0.698, "(10-11)": 0.694, "mean over all planes": 0.641}, "area_of_both_spins_per_A2": 26.1, "mean_speed_1e5_m_s": 3.78, "states_per_eV_and_atom": 0.575}, "RPBE": {"rho_lambda_1e-16_ohm_m2": {"along a": 10.5, "along c": 18.1, "mean": 12.2}, "ballistic_conductance_1e15_S_m2": {"(0001)": 0.448, "(10-10)": 0.664, "(11-20)": 0.667, "(10-11)": 0.663, "mean over all planes": 0.615}, "area_of_both_spins_per_A2": 25.1, "mean_speed_1e5_m_s": 3.57, "states_per_eV_and_atom": 0.614}, "r²SCAN with spin–orbit coupling": {"rho_lambda_1e-16_ohm_m2": {"along a": 9.91, "along c": 19.7, "mean": 11.9}, "ballistic_conductance_1e15_S_m2": {"(0001)": 0.432, "(10-10)": 0.698, "(11-20)": 0.695, "(10-11)": 0.696, "mean over all planes": 0.632}, "area_of_both_spins_per_A2": 25.7, "mean_speed_1e5_m_s": 3.82, "states_per_eV_and_atom": 0.589}, "LAK": {"rho_lambda_1e-16_ohm_m2": {"along a": 9.75, "along c": 21.1, "mean": 11.9}, "ballistic_conductance_1e15_S_m2": {"(0001)": 0.419, "(10-10)": 0.708, "(11-20)": 0.702, "(10-11)": 0.703, "mean over all planes": 0.631}, "area_of_both_spins_per_A2": 25.7, "mean_speed_1e5_m_s": 3.96, "states_per_eV_and_atom": 0.58}, "TASK": {"rho_lambda_1e-16_ohm_m2": {"along a": 9.91, "along c": 18.7, "mean": 11.8}, "ballistic_conductance_1e15_S_m2": {"(0001)": 0.447, "(10-10)": 0.7, "(11-20)": 0.697, "(10-11)": 0.698, "mean over all planes": 0.638}, "area_of_both_spins_per_A2": 26.0, "mean_speed_1e5_m_s": 4.03, "states_per_eV_and_atom": 0.56}, "HSE06": {"rho_lambda_1e-16_ohm_m2": {"along a": 9.98, "along c": 20.7, "mean": 12.1}, "ballistic_conductance_1e15_S_m2": {"(0001)": 0.416, "(10-10)": 0.69, "(11-20)": 0.691, "(10-11)": 0.687, "mean over all planes": 0.621}, "area_of_both_spins_per_A2": 25.3, "mean_speed_1e5_m_s": 4.77, "states_per_eV_and_atom": 0.455}}, "mean_rho_lambda": {"range_across_methods_as_percent_of_their_mean": 4.2, "over_copper's_in_the_same_functional": {"r²SCAN": 1.79, "PBEsol": 1.79, "RPBE": 1.76, "r²SCAN with spin–orbit coupling": 1.8, "LAK": 1.8, "TASK": 1.79, "HSE06": 1.83}}, "sheets_in_r²SCAN_at_0_K_with_at_least_1_percent_of_the_area": [{"copies": 1, "form": "open", "percent_of_the_area": 96.0, "mean_speed_1e5_m_s": 3.85}, {"copies": 6, "form": "closed, around electrons", "percent_of_the_area": 3.6, "mean_speed_1e5_m_s": 2.41}], "percent_of_the_projected_states_within_0.1_eV_of_the_Fermi_level_in_r²SCAN": {"V s": 1, "V p": 1, "V d": 90, "Ga p": 6, "Ga d": 1, "C p": 2}, "notes_on_the_results": {"doubts": ["In HSE06 the program warned of a possible lower state, with a gap or unpaired spins, though true metals can get that warning too. A search of the primitive cell found one 2.3 meV an atom lower, with moments of up to 0.27 µB. All other HSE06 values here are of the higher state. In HSE06 the lower one's mean ρλ is 13.9e-16 Ω m², or 1.15 times the higher one's. Hybrids tend to overstate metals' magnetism, and no finer mesh was tried, so the real crystal may have no such state."]}, "run_times": ["r²SCAN relaxation of the crystal, with a search for lower electronic states, in the DFT code (8 atoms): 338 s on 32 vCPUs (AMD EPYC 9755).", "PBEsol relaxation of the crystal, with a search for lower electronic states, in the DFT code (8 atoms): 30 s on 32 vCPUs (AMD EPYC).", "RPBE relaxation of the crystal, with a search for lower electronic states, in the DFT code (8 atoms): 175 s on 32 vCPUs (Intel Xeon).", "r²SCAN Fermi surface, in the DFT code (8 atoms): 21 s on 16 vCPUs (Intel Xeon).", "PBEsol Fermi surface, in the DFT code (8 atoms): 16 s on 16 vCPUs (Intel Xeon).", "RPBE Fermi surface, in the DFT code (8 atoms): 20 s on 16 vCPUs (AMD EPYC 9755).", "r²SCAN with spin–orbit coupling Fermi surface, in the DFT code (8 atoms): 46 s on 16 vCPUs (AMD EPYC 9755).", "LAK Fermi surface, in the DFT code (8 atoms): 29 s on 16 vCPUs (Intel Xeon Platinum 8259CL).", "TASK Fermi surface, in the DFT code (8 atoms): 18 s on 16 vCPUs (Intel Xeon 6975P-C).", "HSE06 Fermi surface, in the DFT code (8 atoms): 76 s on 16 vCPUs (Intel Xeon).", "HSE06 Fermi surface after a search for lower electronic states, in the DFT code (8 atoms): 508 s on 16 vCPUs (AMD EPYC)."]}